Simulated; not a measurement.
{"formula": "YCu2GaGe", "space_group": "P4/nmm", "property": "orbital make-up of the electronic states", "method": {"name": "r²SCAN, with Löwdin's projections of the states", "program": "our DFT code", "known_error": "In our tests on 61 crystals, our DFT code and VASP agreed within 0.05 eV on a centre and 1 point on a share nine times in ten, but another choice of orbitals often changes a share by 10 to 60% of itself, and typically moves a centre by 0.1 eV, or by 0.3 for an early metal's d and 0.7 for a metal's p."}, "notes": ["Our DFT code projects the states on free atoms' orbitals, made orthogonal by Löwdin's method, and our own script averages over energy, so counts and shares are approximate.", "A shell's centre is the mean energy of the middle 80% of its filled states, over all its element's atoms, and its marks are the means around their 10% and 90% points. Its count includes its share of the bonds, so a formally empty shell has one too.", "Energies are from the Fermi level, and states are counted down to −12 eV, or −17 for Y 4d, Ga 4s, Ga 4p, Ge 4s and Ge 4p. A shell may have gaps between its marks, so its centre is a mean and needn't be a level. Weight in a distant band can pull a mark far out, and the centre too.", "Densities of states are of both spins, and are converged to about 5%, except beside narrow peaks and in dips. Those at the Fermi level are averaged over about 0.1 eV, so beside a steep edge they take in its tail.", "The rest of the states lies in shells that aren't named, such as most elements' outer s, or in no orbital, as between the atoms. Most metals' empty p shells aren't projected on, so their neighbours' counts and shares take in part of that weight.", "The d shell of Y is wide enough to take in part of the neighbours' states, so its weight in the filled states and at the Fermi level can be too high."], "values": {"filled_shells": {"Y 4d": {"electrons_per_atom": 2.2, "centre_eV": -2.52, "lower_mark_eV": -7.5, "upper_mark_eV": -0.4}, "Cu 3d": {"electrons_per_atom": 9.7, "centre_eV": -3.55, "lower_mark_eV": -4.5, "upper_mark_eV": -2.5}, "Ga 4s": {"electrons_per_atom": 1.1, "centre_eV": -6.75, "lower_mark_eV": -9.7, "upper_mark_eV": -2.1}, "Ga 4p": {"electrons_per_atom": 2.5, "centre_eV": -3.26, "lower_mark_eV": -7.8, "upper_mark_eV": -0.7}, "Ge 4s": {"electrons_per_atom": 1.4, "centre_eV": -9.14, "lower_mark_eV": -10.5, "upper_mark_eV": -3.7}, "Ge 4p": {"electrons_per_atom": 3.4, "centre_eV": -3.19, "lower_mark_eV": -5.4, "upper_mark_eV": -0.7}}, "states_at_the_fermi_level_per_eV_per_atom": 0.3, "mean_states_per_eV_per_atom_in_ranges_from_the_fermi_level": {"−1.5 to 0 eV": 0.48, "−0.3 to 0 eV": 0.34, "0 to 0.3 eV": 0.28, "0 to 1.5 eV": 0.25}, "shares_at_the_fermi_level_percent": {"Y 4d": 35, "Ge 4p": 22, "Ga 4p": 17, "Cu 3d": 14, "Ga 4s": 2, "Ge 4s": 1, "the rest": 8}, "states_at_the_fermi_level_per_eV_per_atom_of_its_element": {"Y 4d": 0.53, "Cu 3d": 0.11, "Ga 4s": 0.034, "Ga 4p": 0.27, "Ge 4s": 0.02, "Ge 4p": 0.33}}, "structure": {"origin_choice": 2, "cell": {"a": 4.036, "c": 10.206}, "sites": [["Y", "2c", 0.25, 0.25, 0.2437], ["Cu", "2a", 0.75, 0.25, 0], ["Cu", "2c", 0.25, 0.25, 0.6364], ["Ga", "2b", 0.75, 0.25, 0.5], ["Ge", "2c", 0.25, 0.25, 0.8659]], "relaxed_in": "r²SCAN", "starting_structure": "a guess, made by putting other elements into another crystal's structure, and relaxing or resizing it with learned potentials"}, "ground_state": {"method": "r²SCAN", "program": "our DFT code", "energy_above_hull_meV_per_atom": 0, "magnetic_order": "none"}, "notes_on_the_results": {"notes": ["Within 1.5 eV of the Fermi level the density of states, per eV and atom and averaged over about 0.1 eV, is highest (0.59) at −1.35 eV. Within 1.5 eV of the Fermi level it is lowest (0.18) at +1.00 eV."]}, "run_times": {"this_property": ["Our DFT code, r²SCAN single point with density of states (10 atoms, 324 k-points, 1,792-point k-mesh for the density of states): 20 s on 16 vCPUs (AMD EPYC)."]}}